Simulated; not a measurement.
{"formula": "SrPdPt3B", "space_group": "P6/mmm", "property": "orbital make-up of the electronic states", "method": {"name": "r²SCAN, with Löwdin's projections of the states", "program": "our DFT code", "known_error": "In our tests on 61 crystals, our DFT code and VASP agreed within 0.05 eV on a centre and 1 point on a share nine times in ten, but another choice of orbitals often changes a share by 10 to 60% of itself, and typically moves a centre by 0.1 eV, or by 0.3 for an early metal's d and 0.7 for a metal's p."}, "notes": ["Our DFT code projects the states on free atoms' orbitals, made orthogonal by Löwdin's method, and our own script averages over energy, so counts and shares are approximate.", "A shell's centre is the mean energy of the middle 80% of its filled states, over all its element's atoms, and its marks are the means around their 10% and 90% points. Its count includes its share of the bonds, so a formally empty shell has one too.", "Energies are from the Fermi level, and states are counted down to −12 eV, or −17 for B 2p. A shell may have gaps between its marks, so its centre is a mean and needn't be a level. Weight in a distant band can pull a mark far out, and the centre too.", "Densities of states are of both spins, and are converged to about 5%, except beside narrow peaks and in dips. Those at the Fermi level are averaged over about 0.1 eV, so beside a steep edge they take in its tail.", "The rest of the states lies in shells that aren't named, such as most elements' outer s, or in no orbital, as between the atoms. Most metals' empty p shells aren't projected on, so their neighbours' counts and shares take in part of that weight.", "The empty d shell of Sr is projected on for the shares, and not for the counts.", "The d shell of Sr is wide enough to take in part of the neighbours' states, so its weight at the Fermi level can be too high.", "These states are calculated without spin–orbit coupling, which would split Pt 5d."], "values": {"filled_shells": {"Pd 4d": {"electrons_per_atom": 9.5, "centre_eV": -2.15, "lower_mark_eV": -4.1, "upper_mark_eV": -0.7}, "Pt 5d": {"electrons_per_atom": 9.0, "centre_eV": -3.47, "lower_mark_eV": -6.0, "upper_mark_eV": -1.3}, "B 2p": {"electrons_per_atom": 2.5, "centre_eV": -5.2, "lower_mark_eV": -7.4, "upper_mark_eV": -1.2}}, "states_at_the_fermi_level_per_eV_per_atom": 0.38, "mean_states_per_eV_per_atom_in_ranges_from_the_fermi_level": {"−1.5 to 0 eV": 0.86, "−0.3 to 0 eV": 0.48, "0 to 0.3 eV": 0.29, "0 to 1.5 eV": 0.3}, "shares_at_the_fermi_level_percent": {"Pt 5d": 46, "Pd 4d": 20, "B 2p": 9, "Sr 4d": 7, "the rest": 18}, "states_at_the_fermi_level_per_eV_per_atom_of_its_element": {"Sr 4d": 0.16, "Pd 4d": 0.46, "Pt 5d": 0.35, "B 2p": 0.2}}, "structure": {"cell": {"a": 5.524, "c": 7.586}, "sites": [["Sr", "1a", 0, 0, 0], ["Sr", "1b", 0, 0, 0.5], ["Pd", "2c", "1/3", "2/3", 0], ["Pt", "6i", 0.5, 0, 0.3012], ["B", "2d", "1/3", "2/3", 0.5]], "relaxed_in": "r²SCAN", "starting_structure": "a guess, made by putting other elements into another crystal's structure, and relaxing or resizing it with learned potentials"}, "ground_state": {"method": "r²SCAN", "program": "our DFT code", "energy_above_hull_meV_per_atom": 0, "magnetic_order": "none"}, "notes_on_the_results": {"notes": ["Within 1.5 eV of the Fermi level the density of states, per eV and atom and averaged over about 0.1 eV, is highest (1.19) at −0.95 eV. Within 1.5 eV of the Fermi level it is lowest (0.20) at +0.40 eV."]}, "run_times": {"this_property": ["Our DFT code, r²SCAN single point with density of states, 2 runs (12 atoms, 320 k-points, 1,764-point k-mesh for the density of states): 17 s each on 16 vCPUs (AMD EPYC).", "Of these, the runs added for the analysis of the shells (methods run: r²SCAN) used 4.5 vCPU-minutes.", "Of these, the runs added for the analysis of the Fermi level (methods run: r²SCAN) used 4.5 vCPU-minutes.", "A calculation may also rest on runs that weren't added for it."]}}